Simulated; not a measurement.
{"title": "Ordered monolayers of R–SO₃H (R = butyl) on bare monoclinic ZrO₂(-111)", "method": "Plane-wave PAW DFT in VASP 6.6.1, at 0 K with no vibrations. rev-vdW-DF2 relaxed the structures, and r²SCAN+rVV10, optB88-vdW and BEEF-vdW are single points on those. The three vdW-DFs use VASP's recommended PAW datasets at 500 eV, and r²SCAN+rVV10 harder ones at 600 eV. The single points have real-space projectors, a dipole correction and on a metal a finer mesh of k-points than the relaxations. Smearing is Gaussian, of 0.15 eV on a metal and otherwise 0.03, and energies are extrapolated to none. At each density, rigid molecules with extended chains were packed from random starts, the learned potential PET-MAD-S with D3 relaxed and varied the best of those, and DFT relaxed the lowest few. The free molecule is the lowest of up to four conformers, with its chain extended. A second search on the potential began from the lowest arrangements of the heads and their protons that it had found with ethyl tails. Where a layer seemed to lie too high it had a further start, which was built from a like layer with another tail or on a like face, or came from a longer search on the potential.", "known_errors": "This kind of calculation missed our marks against measured monolayers, each of which was compared at its measured density, or else at the one with the lowest energy per molecule. For 33 layers the change of work function was off by 0.5 to 0.6 eV (69 to 87%, by the functional), mostly too negative, which is about as poor as guessing one value. Only 8 of those were measured from a clean face, and there rev-vdW-DF2 was off by 0.4 eV (56%). The tilts of 22 were off by 23° (109%), mostly too large. The thicknesses of 13 were off by 18%, and the densities of 18 by 19%, both mostly too small. The energies are unchecked. A second, harder search of 55 random layers found a packing over 0.1 eV lower for 3 of them, by up to 0.3 eV (16%). It moved their changes of work function, which depend strongly on the packing, by about 0.14 eV (12%) on average, and by up to 1.6 eV. Finer k-points moved 16 layers' energies by at most 0.02 eV (0.3% on average). The layer is a perfect crystal with at most three molecules in its cell, on a flat face. So small a cell can space the heads unevenly, which overstates a layer's crowding. A real layer has disordered chains, domains and pinholes, and may rebuild the face, as thiolates do on Cu, Ag and Au by binding adatoms. The search started from the stated form of the head, with acidic protons free to move, so another form may be lower. No barrier to forming the layer, or to its falling apart, was calculated. The energies leave out the entropy that a gas loses on binding, and any solvent, so they don't by themselves say which density forms. ", "face": {"name": "bare monoclinic ZrO₂(-111)", "made": "The slab was cut from the bulk crystal, with 3 trilayers, of which the lowest is held. Its back is bare and relaxed. It keeps the lattice constants of r²SCAN+rVV10, and was relaxed again in each layer's own cell."}, "molecule": {"formula": "C₄H₁₀O₃S", "smiles": "OS(=O)(=O)CCCC", "R": "butyl"}, "equation": "R–SO₃H → RSO₃* + H*", "notation": "* marks what is on the face, and a negative energy is downhill from the clean face and the gas. The H* is on one of the face's anions. A tilt is from the face's normal, and the thickness runs from the clean face's highest atom to each molecule's highest, both other than H, and is averaged over the cell's molecules. The change of work function is that of the vacuum level over the face, against that under the slab. It leaves out band bending.", "layers": [{"molecules_per_nm²": 4.51, "area_per_molecule_Å²": 22.2, "molecules_in_the_cell": 2, "k_points": "3×3", "energy_of_the_equation_per_molecule_eV": {"rev-vdW-DF2": -2.48, "r²SCAN+rVV10": -2.79, "optB88-vdW": -2.74, "BEEF-vdW": -1.97}, "energy_per_area_in_rev-vdW-DF2_eV_per_nm²": -11.2, "change_of_work_function_eV": {"rev-vdW-DF2": -0.87, "r²SCAN+rVV10": -0.79, "optB88-vdW": -0.87, "BEEF-vdW": -0.72}, "tilt_of_each_tail_degrees": [25, 13], "thickness_Å": 7.1, "gauche_bonds_within_the_cell's_tails": 0, "each_molecule's_bonds_to_the_face_Å": ["O–Zr 2.16, O–Zr 2.29", "O–Zr 2.15"], "packings_relaxed_with_the_potential": 476, "DFT's_other_packings_above_it_eV_per_molecule": [0.13, 0.28]}, {"molecules_per_nm²": 2.25, "area_per_molecule_Å²": 44.3, "molecules_in_the_cell": 1, "k_points": "3×3", "energy_of_the_equation_per_molecule_eV": {"rev-vdW-DF2": -3.23, "r²SCAN+rVV10": -3.55, "optB88-vdW": -3.5, "BEEF-vdW": -2.74}, "energy_per_area_in_rev-vdW-DF2_eV_per_nm²": -7.3, "change_of_work_function_eV": {"rev-vdW-DF2": -1.11, "r²SCAN+rVV10": -1.08, "optB88-vdW": -1.11, "BEEF-vdW": -1.01}, "tilt_of_each_tail_degrees": [79], "thickness_Å": 3.9, "gauche_bonds_within_the_cell's_tails": 0, "each_molecule's_bonds_to_the_face_Å": ["O–Zr 2.25, O–Zr 2.25"], "packings_relaxed_with_the_potential": 236, "DFT's_other_packings_above_it_eV_per_molecule": [0.01, 0.08, 0.09]}], "between_the_densities": {"molecules_per_nm²_with_the_lowest_energy_per_molecule": {"rev-vdW-DF2": 2.25, "r²SCAN+rVV10": 2.25, "optB88-vdW": 2.25, "BEEF-vdW": 2.25}, "one_density_is_within_0.05_eV_of_the_lowest_in_every_method": true, "energy_of_each_added_molecule_eV": {"from 2.25 to 4.51 per nm²": {"rev-vdW-DF2": -1.7, "r²SCAN+rVV10": -2.0, "optB88-vdW": -2.0, "BEEF-vdW": -1.2}}, "note": "An added molecule's energy is a small difference between two layers, which magnifies their errors several times."}, "structure_of_one_layer": {"molecules_per_nm²": 4.51, "cell_Å": [[6.32, 3.705, 0.0], [-5.65, 3.705, 0.0], [0.0, 0.0, 36.0]], "atoms_Å": ["O -3.97 3.23 1.00 held", "O 5.03 4.15 1.45 held", "O -1.21 4.24 1.54 held", "Zr -2.44 2.35 1.90 held", "O 2.58 4.36 1.93 held", "Zr 3.83 2.60 2.15 held", "Zr 0.66 3.83 2.43 held", "O 1.80 2.03 2.14 held", "Zr 0.59 0.35 2.43 held", "O 0.23 5.85 2.95 held", "O -0.56 2.26 3.15 held", "O -3.38 3.10 3.50 held", "O 3.76 2.94 4.14", "O 1.04 3.89 4.53", "O 0.26 0.32 4.75", "Zr -0.11 5.78 5.07", "O -1.39 4.17 5.29", "Zr -0.27 2.30 5.34", "Zr -3.36 3.55 5.51", "O -2.23 1.72 5.54", "Zr 2.82 3.86 5.77", "O 1.81 1.86 6.13", "O 1.65 5.68 6.29", "O 4.56 3.00 6.64", "O -0.30 2.64 7.41", "O -3.03 3.50 7.74", "O 2.51 3.80 7.90", "Zr 1.46 1.73 8.25", "O 0.21 0.14 8.57", "Zr 1.97 5.72 8.52", "Zr 4.51 3.24 8.69", "O 0.01 5.15 8.55", "Zr -1.25 3.63 9.02", "O -2.31 1.59 9.50", "O -2.40 5.43 9.26", "O 0.55 2.76 9.84", "O 1.67 5.76 10.66", "S 0.85 6.76 11.44", "O -0.54 6.79 10.90", "O 1.51 8.05 11.50", "C 0.79 6.09 13.09", "C 0.10 7.04 14.05", "C 0.17 6.54 15.50", "C -0.49 7.52 16.47", "H 1.86 5.94 13.33", "H 0.34 5.09 13.01", "H 0.56 8.04 13.98", "H -0.95 7.19 13.75", "H 1.22 6.38 15.78", "H -0.32 5.55 15.57", "H 0.02 8.49 16.46", "H -0.47 7.14 17.51", "H -1.54 7.70 16.20", "O -0.16 3.00 12.95", "S -1.53 3.10 12.47", "O -2.29 1.85 12.40", "O -1.60 3.80 11.13", "C -2.39 4.24 13.55", "C -2.40 3.77 15.00", "C -3.11 4.78 15.91", "C -3.06 4.37 17.38", "H -3.40 4.37 13.13", "H -1.87 5.20 13.43", "H -2.90 2.78 15.07", "H -1.36 3.61 15.34", "H -4.15 4.90 15.57", "H -2.64 5.77 15.78", "H -3.54 3.39 17.54", "H -3.58 5.10 18.02", "H -2.02 4.29 17.73", "H -2.37 1.54 10.50", "H 0.65 2.40 10.75"]}, "run_times": ["rev-vdW-DF2 relaxation of a molecule in VASP, with the learned potential PET-MAD-S choosing the steps, 3 runs (18 atoms): 219 to 421 s each on 32 vCPUs (AMD EPYC, Intel Xeon).", "single points of a molecule in VASP, in rev-vdW-DF2, optB88-vdW, BEEF-vdW (18 atoms): 311 s on 32 vCPUs (AMD EPYC).", "single points of a molecule in VASP, in r²SCAN+rVV10 (18 atoms): 372 s on 32 vCPUs (AMD EPYC).", "search over packings with the learned potential PET-MAD-S and D3, 6 runs (60 to 72 atoms): 554 to 953 s each on 32 vCPUs (AMD EPYC).", "rev-vdW-DF2 relaxation in VASP, with the learned potential PET-MAD-S choosing the steps, 7 runs (54 to 72 atoms): 301 to 715 s each on 32 vCPUs (AMD EPYC, Intel Xeon).", "rev-vdW-DF2 relaxation in VASP, with the learned potential PET-MAD-S choosing the steps, 3 runs (36 atoms): 616 to 813 s each on 16 vCPUs (AMD EPYC, Intel Xeon).", "single points in VASP, in rev-vdW-DF2, optB88-vdW, BEEF-vdW, 2 runs (54 to 72 atoms): 373 to 553 s each on 32 vCPUs (Intel Xeon).", "single points in VASP, in r²SCAN+rVV10, 3 runs (36 to 72 atoms): 521 to 946 s each on 32 vCPUs (AMD EPYC).", "single points in VASP, in rev-vdW-DF2, with spin, 2 runs (54 to 72 atoms): 316 to 357 s each on 32 vCPUs (AMD EPYC).", "single points in VASP, in rev-vdW-DF2, optB88-vdW, BEEF-vdW (36 atoms): 695 s on 16 vCPUs (Intel Xeon).", "search over packings with the learned potential PET-MAD-S and D3, 6 runs (48 to 54 atoms): 220 to 542 s each on 16 vCPUs (AMD EPYC, Intel Xeon)."]}